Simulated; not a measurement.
{"property": "binding of a point defect to a dislocation", "host": "Nb", "host_structure": "bcc", "dislocation": "1/2⟨111⟩ 71° mixed dislocation", "burgers_vector": "1/2⟨111⟩, 2.83 Å long", "line": "⟨111⟩", "glide_plane": "{110}", "defect": "Mg in place of Nb", "series": ["Substitutes for Nb, and its vacancy, at the 1/2⟨111⟩ 71° mixed dislocation in Nb, by defect", "Mg in place of Nb at the dislocations of Nb, by dislocation", "Substitutional Mg at the 1/2⟨111⟩ 71° mixed dislocation in bcc elements, by host"], "definition": "The defect's energy in the perfect crystal less that at its best place found at the core, each over the same cell without it, so that a positive value means attraction. The defect is defined by the atoms added and removed, and may take any shape.", "cell": "A periodic cell of 414 atoms, 8.5 Å long along the line, has two straight dislocations of opposite sign. Each lies 19 Å from the nearest other, and the cell was strained to cancel its mean normal stresses across the line, which leaves shear stresses of up to 0.2 GPa. One dislocation takes the defect.", "method": "Plane-wave PAW DFT in our DFT code, at 0 K, with no vibrations or spin–orbit coupling. Every run has a cutoff of 330 eV (the middle of its fade, and below the program's default for many elements) and Gaussian smearing of 0.25 eV. PBEsol relaxed the structures, at its own lattice. The values in r²SCAN and RPBE are single points on those, scaled to each one's own volume. Each supercell's energy follows our DFT code's search for lower electronic states, magnetic ones included. The reference is a perfect supercell of 216 atoms with the same length along the line. Forces are under 0.02 eV/Å, with the atoms over 11 Å across the line from the defect held, on a 1×1×2 k-mesh that is shifted by a quarter step. Half-shifted meshes of 2×2×7 and 3×3×7 in the two cells, run from the same moments with no new search, change PBEsol's binding by +0.05 eV, which is added to each method's value. They also decide between places within 0.08 eV.", "search": "At the core the learned potential PET-MAD made 32 relaxations, from unlike sites and from random leaps. DFT relaxed 4 structures: the lowest of those and some sites picked for their strain or bonding. The perfect crystal was searched likewise, with 1 in DFT.", "known_errors": "This kind of calculation narrowly missed its check against measurements. r²SCAN gave 9 of 13 bindings within a factor of 1.5 (median error 18%), while H in Al, N in Fe, O in Ta and Ag in Al were 36 to 70% too weak. Differences between like cases had 13 of 16 signs right, but a median error of 53%, where 50% was allowed. That covers only the hosts Al, Fe, Ni, Cu, Ag, Ta and W. In a test with embedded-atom potentials, this cell bound a vacancy 14% more strongly in W and 15% more strongly in Fe than a cell over twice as wide. In 5 DFT repeats, a line at least half as long again changed the binding by 0.015 eV (3%) on average. In 11 random cases, a search twice as wide and from another seed changed none by over 0.03 eV (3%). On nine bindings in Al, Cu, Mo and W, eight of them in smaller cells, r²SCAN in VASP differed by 0.012 eV (2%) on average, and by at most 0.035 eV (9%). On 27 in Al, Nb and Ta it differed by 0.029 eV (4%) on average, and most for Fe, whose moments differed too: by 0.12 eV (14%) in Ta, and by 0.23 eV in Nb, where our DFT code found no binding. In 58 tests of r²SCAN, PBEsol and RPBE on small cells, these settings gave forces within 0.5% of those at 600 eV with the default cores.", "binding_energy_eV": {"PBEsol": 0.2, "r²SCAN": 0.17, "RPBE": 0.21}, "agreement": "All find attraction. They span 0.04 eV, or 21% of their mean size.", "by_place": {"about": "PBEsol's binding at each unlike place that it relaxed, on the relaxations' mesh, plus the finer meshes' change of the best place's binding. So the other rows can be 0.1 eV off.", "columns": ["x from the core's middle (Å)", "y", "the clean site's volume (% over the crystal's)", "nearest atoms", "binding (eV)"], "rows": [[1.5, 1.9, 10.0, "13 Nb at 2.87–3.47 Å", 0.2], [-4.3, 2.0, 3.4, "14 Nb at 2.85–3.51 Å", 0.04], [1.2, -0.7, -4.1, "12 Nb at 2.65–3.29 Å", 0.0], [14.1, 0.1, -0.1, "14 Nb at 2.87–3.27 Å", -0.03, "between the dislocations"]]}, "structures_in_PBEsol": {"about": "Of the main states. Atoms are given in Å from the guest, with z along the line, and at the core y normal to {110}. The crystal's nearest neighbours are 2.83 Å apart. A Löwdin charge depends on its basis, and suits only a comparison of the two places.", "clean_core": {"atoms_unlike_the_crystal's_by_common_neighbour_analysis_in_2.83_ang_of_line": {"other": 4}}, "at_the_core": {"ang_from_the_core's_middle": 2.4, "side": "away from the extra half-plane (stretched)", "clean_site's_Voronoi_volume_percent_over_the_crystal's": 10.0, "nearest_atoms": "13 Nb at 2.87–3.47 Å", "ang_off_its_site": 0.08, "host_atoms_that_moved_over_0.3_bonds": 0, "Lowdin_charge_e": 1.14, "moment_added_to_the_cell_muB": 0.0, "atoms": ["Mg 0.00 0.00 0.00", "Nb -1.52 2.27 0.87", "Nb -0.22 -2.54 1.35", "Nb 1.40 2.34 -0.97", "Nb 0.02 -0.01 -2.90", "Nb 0.03 -0.05 2.94", "Nb -0.25 -2.54 -1.50", "Nb 2.99 0.16 1.08", "Nb 2.16 -2.28 -0.64", "Nb 1.34 2.27 1.89", "Nb -3.07 -0.01 -1.20", "Nb -1.47 2.20 -1.99", "Nb -3.04 0.00 1.65", "Nb 2.97 0.18 -1.77", "Nb -2.60 -2.53 0.40", "Nb 2.17 -2.30 2.20"]}, "in_the_perfect_crystal": {"nearest_atoms": "14 Nb at 2.87–3.26 Å", "ang_off_its_site": 0.0, "host_atoms_that_moved_over_0.3_bonds": 0, "Lowdin_charge_e": 1.16, "moment_added_to_the_cell_muB": 0.0, "atoms": ["Mg 0.00 0.00 0.00", "Nb 0.00 0.00 2.87", "Nb 0.00 0.00 -2.87", "Nb -1.36 2.37 0.96", "Nb 1.36 -2.37 -0.96", "Nb 2.73 0.00 0.97", "Nb -2.73 0.00 -0.97", "Nb 1.37 2.36 -0.97", "Nb -1.37 -2.36 0.97", "Nb 2.66 0.00 -1.88", "Nb -2.66 0.00 1.88", "Nb 1.33 2.31 1.88", "Nb -1.33 -2.31 -1.88", "Nb -1.33 2.31 -1.88", "Nb 1.33 -2.31 1.88"]}}, "run_times": ["PBEsol relaxation of the host alone in the dipole's cell, with a search for lower electronic states, in our DFT code (414 atoms): 89 s on one H100.", "a search of a defect's sites and shapes, with the learned potential PET-MAD, 2 runs (216 to 414 atoms): 79 to 96 s each on 16 vCPUs (AMD EPYC).", "PBEsol relaxation of the defect in the dipole's cell, with a search for lower electronic states, in our DFT code, 4 runs (414 atoms): 82 to 90 s each on one H100.", "PBEsol single point of the host alone in the dipole's cell, on a finer mesh, in our DFT code (414 atoms): 35 s on one H100.", "PBEsol single point of the defect in the dipole's cell, on a finer mesh, in our DFT code (414 atoms): 30 s on one H100.", "r²SCAN single point of the defect in the dipole's cell, with a search for lower electronic states, in our DFT code (414 atoms): 140 s on one H100.", "r²SCAN single point of the host alone in the dipole's cell, with a search for lower electronic states, in our DFT code (414 atoms): 125 s on one H100.", "RPBE single point of the defect in the dipole's cell, with a search for lower electronic states, in our DFT code (414 atoms): 78 s on one H100.", "RPBE single point of the host alone in the dipole's cell, with a search for lower electronic states, in our DFT code (414 atoms): 71 s on one H100.", "PBEsol relaxation of the host alone in the perfect supercell, with a search for lower electronic states, in our DFT code (216 atoms): 707 s on 16 vCPUs (AMD EPYC).", "PBEsol relaxation of the defect in the perfect supercell, with a search for lower electronic states, in our DFT code (216 atoms): 27 s on one H100.", "PBEsol single point of the host alone in the perfect supercell, on a finer mesh, in our DFT code (216 atoms): 22 s on one H200.", "PBEsol single point of the defect in the perfect supercell, on a finer mesh, in our DFT code (216 atoms): 20 s on one H100.", "r²SCAN single point of the defect in the perfect supercell, with a search for lower electronic states, in our DFT code (216 atoms): 41 s on one H100.", "r²SCAN single point of the host alone in the perfect supercell, with a search for lower electronic states, in our DFT code (216 atoms): 1,597 s on 16 vCPUs (AMD EPYC).", "RPBE single point of the defect in the perfect supercell, with a search for lower electronic states, in our DFT code (216 atoms): 26 s on one H100.", "RPBE single point of the host alone in the perfect supercell, with a search for lower electronic states, in our DFT code (216 atoms): 891 s on 16 vCPUs (AMD EPYC)."]}